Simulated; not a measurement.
{"formula": "Pm(SeO3)F", "space_group": "P2_1/m", "property": "refractive index and optical absorption", "method": {"name": "r²SCAN by independent particles, moved to HSE06's gap, without excitons, local fields, phonons or spin–orbit coupling", "program": "our DFT code", "known_error": "We have no test with 4f electrons held in the core, and in our tests on 54 other crystals with direct gaps over 1.2 eV, it missed the refractive index measured below the gap by 3% on average."}, "notes": ["Local fields, which are strong in a molecule or a molecular ion, would lower the index most along its bonds, and can halve the birefringence. The 4f electrons of Pm are held in the core, so every transition from or to them is missing, and the real crystal can absorb light below these onsets.", "Coordinates of k are in the reciprocal axes of the conventional cell.", "The remaining notes are on the crystal's structure and ground state.", "Pm is calculated as trivalent, with its 4f electrons held in the core, so their moment and levels are left out. Its PAW file is pslibrary's, regenerated with an added f projector that was set by agreement with VASP.", "The gap in r²SCAN is usually too narrow, but the 4f levels that are left out, above all Pr's and Tb's, can really lie inside a wide gap, and make the real one narrower still."], "values": {"refractive_index_at_long_wavelengths": 1.69, "electronic_permittivity": 2.85, "refractive_index_at_589_nm": 1.71, "refractive_index_at_589_nm_by_polarisation": {"nearly perpendicular to the bc plane": 1.6, "along b": 1.73, "at 8° from c": 1.79}, "birefringence_at_long_wavelengths": 0.173, "birefringence_at_589_nm": 0.186, "abbe_number": 43, "onset_of_direct_absorption_at_1_per_μm_eV": 5.67, "onset_above_band_gap_eV": 0.11, "onset_of_direct_absorption_at_10_per_μm_eV": 6.32, "direct_absorption_at_589_nm_per_μm": 0, "efficiency_of_an_ideal_solar_cell_0.5_μm_thick_by_direct_absorption_percent": 0.0}, "structure": {"cell": {"a": 4.56, "b": 7.218, "c": 6.672, "beta": 97.62}, "sites": [["Pm", "2e", 0.0452, 0.25, 0.138], ["Se", "2e", 0.8145, 0.25, 0.6463], ["O", "2e", 0.0747, 0.25, 0.4926], ["O", "4f", 0.0725, 0.5768, 0.1834], ["F", "2e", 0.5459, 0.25, 0.151]], "relaxed_in": "r²SCAN", "starting_structure": "a guess, made by putting other elements into another crystal's structure, and relaxing or resizing it with learned potentials"}, "ground_state": {"method": "r²SCAN", "program": "our DFT code", "energy_above_hull_meV_per_atom": 37, "magnetic_order_without_4f_moments": "none"}, "notes_on_the_results": {"notes": ["Every transition is moved up by 1.03 eV, which makes the least direct gap 5.67 eV, as in HSE06. The band gap in HSE06 is 5.56 eV, and without phonons nothing is absorbed between the two.", "The transition across r²SCAN's least direct gap, at a point near k = (0.47, 0.02, −0.24), is weak: its Kane energy 2|p|²/m is 0.39 eV, as a mean over polarisations. The first transition at that point whose mean Kane energy is 1 eV or more lies 1.89 eV higher.", "Some polarisation reaches 1 per μm at 5.67 eV, and at 6.21 eV all of them do, a spread of 0.55 eV. The first polarisation lies along b and the last along a, 90° apart.", "Up to 13 eV, the mean ε₂, smoothed by 0.1 eV, has 5 peaks, of which the lowest in energy and the most prominent are 3.3 at 7.4 eV, 2.4 at 8.2 eV, 3.2 at 9.5 eV and 3.3 at 11.1 eV.", "The onsets share the error of HSE06's gap. In our tests on crystals other than halides to which it gave 4 to 6 eV, HSE06 missed 14 measured band gaps by 0.4 eV on average, nearly always too narrow, and 28 edges of absorption by as much, either way.", "The remaining notes are on the crystal's structure and ground state.", "Another structure of this formula, one built by analogy with a form of HoSeO₃F, in space group P2_1/c, lies 30 meV per atom below the crystal."]}, "run_times": {"this_property": ["Our DFT code, HSE06 single point with band energies (12 atoms, 24 k-points, bands at 3 k-points): 40 s on 16 vCPUs (Intel Xeon).", "Our DFT code, r²SCAN single point with independent-particle optics (12 atoms, 72 k-points, 106 bands, k·p interpolation between the k-points): 63 s on 4 vCPUs (Intel Xeon).", "Our DFT code, r²SCAN single point with independent-particle optics (12 atoms, 72 k-points, 1 k-point for the optics, 37 empty bands): 25 s on 4 vCPUs (Intel Xeon).", "Together these used 17 vCPU-minutes."]}}